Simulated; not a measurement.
{"formula": "Ta11Nb4B20", "space_group": "Immm", "property": "orbital make-up of the electronic states", "method": {"name": "r²SCAN, with Löwdin's projections of the states", "program": "our DFT code", "known_error": "In our tests on 61 crystals, our DFT code and VASP agreed within 0.05 eV on a centre and 1 point on a share nine times in ten, but another choice of orbitals often changes a share by 10 to 60% of itself, and typically moves a centre by 0.1 eV, or by 0.3 for an early metal's d and 0.7 for a metal's p."}, "notes": ["Our DFT code projects the states on free atoms' orbitals, made orthogonal by Löwdin's method, and our own script averages over energy, so counts and shares are approximate.", "A shell's centre is the mean energy of the middle 80% of its filled states, over all its element's atoms, and its marks are the means around their 10% and 90% points. Its count includes its share of the bonds, so a formally empty shell has one too.", "Energies are from the Fermi level, and states are counted down to −17 eV. A shell may have gaps between its marks, so its centre is a mean and needn't be a level. Weight in a distant band can pull a mark far out, and the centre too.", "Densities of states are of both spins, and are converged to about 5%, except beside narrow peaks and in dips. Those at the Fermi level are averaged over about 0.1 eV, so beside a steep edge they take in its tail.", "The rest of the states lies in shells that aren't named, such as most elements' outer s, or in no orbital, as between the atoms. Most metals' empty p shells aren't projected on, so their neighbours' counts and shares take in part of that weight.", "These states are calculated without spin–orbit coupling, which would split Ta 5d."], "values": {"filled_shells": {"Ta 5d": {"electrons_per_atom": 4.0, "centre_eV": -3.86, "lower_mark_eV": -8.3, "upper_mark_eV": -1.1}, "Nb 4d": {"electrons_per_atom": 4.1, "centre_eV": -4.42, "lower_mark_eV": -9.8, "upper_mark_eV": -1.1}, "B 2p": {"electrons_per_atom": 2.5, "centre_eV": -5.63, "lower_mark_eV": -10.1, "upper_mark_eV": -2.9}}, "states_at_the_fermi_level_per_eV_per_atom": 0.25, "mean_states_per_eV_per_atom_in_ranges_from_the_fermi_level": {"−1.5 to 0 eV": 0.17, "−0.3 to 0 eV": 0.24, "0 to 0.3 eV": 0.29, "0 to 1.5 eV": 0.33}, "shares_at_the_fermi_level_percent": {"Ta 5d": 56, "Nb 4d": 25, "B 2p": 16, "the rest": 3}, "states_at_the_fermi_level_per_eV_per_atom_of_its_element": {"Ta 5d": 0.46, "Nb 4d": 0.55, "B 2p": 0.071}}, "structure": {"cell": {"a": 3.135, "b": 3.295, "c": 70.118}, "sites": [["Ta", "2a", 0, 0, 0], ["Ta", "4j", 0.5, 0, 0.0369], ["Ta", "4j", 0.5, 0, 0.1629], ["Ta", "4j", 0.5, 0, 0.237], ["Ta", "4j", 0.5, 0, 0.363], ["Ta", "4j", 0.5, 0, 0.4371], ["Nb", "4i", 0, 0, 0.2], ["Nb", "4i", 0, 0, 0.4001], ["B", "4i", 0, 0, 0.0871], ["B", "4i", 0, 0, 0.1128], ["B", "4i", 0, 0, 0.2871], ["B", "4i", 0, 0, 0.3129], ["B", "4i", 0, 0, 0.4872], ["B", "4j", 0.5, 0, 0.0732], ["B", "4j", 0.5, 0, 0.1267], ["B", "4j", 0.5, 0, 0.2732], ["B", "4j", 0.5, 0, 0.3268], ["B", "4j", 0.5, 0, 0.4733]], "relaxed_in": "r²SCAN", "starting_structure": "a guess, made by putting other elements into another crystal's structure, and relaxing or resizing it with learned potentials"}, "ground_state": {"method": "r²SCAN", "program": "our DFT code", "energy_above_hull_meV_per_atom": 0, "magnetic_order": "none"}, "notes_on_the_results": {"notes": ["Within 1.5 eV of the Fermi level the density of states, per eV and atom and averaged over about 0.1 eV, is highest (0.40) at +1.30 eV. Within 1.5 eV of the Fermi level it is lowest (0.092) at −0.95 eV."]}, "run_times": {"this_property": ["Our DFT code, r²SCAN single point with density of states (35 atoms, 11×11×11 k-mesh, 21×21×21 k-mesh for the density of states): 19 min on 16 vCPUs (Intel Xeon)."]}}